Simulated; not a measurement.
{"reaction": "MoCl4 + Si2H6 → Mo(SiH3)2Cl4", "what": "Oxidative addition in the gas: the metal inserts into the Si–SiH3 bond of Si2H6.", "about": "One reaction of two uncharged molecules in the gas. The first is a precursor for atomic layer or chemical vapour deposition, a fragment of one or the product of its earlier exchanges, and the other a co-reactant, etchant, by-product or radical that it may meet. Such reactions run where doses overlap, and are only analogues of those on a surface. The reaction was listed by rule, so the same pair may react faster in another way, and its molecules may never have been made. Each is taken as a monomer, though some, such as BH3 and many of Al's, dimerise. Formulas show which atoms are joined, and no multiple bonds.", "method": {"program": "PySCF 2.15.1, in Gaussian basis sets with density fitting. Elements beyond Kr have scalar-relativistic core potentials, and lighter ones no relativity.", "search": "The learned potential OrbMol-v2 searched each molecule's shapes, conformers and spins. It sought the path from random guesses with the bonds half made, and by drawing the free molecules together, and followed each saddle down on both sides. Isomers of one complex are taken to interconvert freely.", "structures": "The lowest few forms of each molecule and the lowest path's saddles were relaxed in ωB97X-D3(BJ), in def2-TZVP with def2-SVP on C and H. So were that path's intermediates, and the reactants' complex and the deepest one where the potential binds them by over 34 kJ/mol, in one whole spin. That functional also gave the harmonic vibrations (by finite differences), the dipoles, the Mayer bond orders and the Hirshfeld charges, whose free atoms are spherical, spin-restricted Hartree–Fock ones. A structure that is marked as repeated is ωB97X-V's instead, as are its vibrations.", "energies": "Single points on those structures in def2-TZVPD, with no counterpoise correction. ωB97M-V is the main method, and each molecule has the spin that is lowest in it. Open shells are unrestricted, and so is a singlet saddle, pair's complex or molecule with a partly filled d shell, where ωB97X-D3(BJ) finds that lower. Those states were tested for stability only in that functional, from which the others start. The d⁰ molecules of Cr, Ru and Os were tested too, unless a doubt says otherwise, but are taken as open shells only where all four functionals prefer that by 8 kJ/mol or more, since exact exchange favours it. Other singlet molecules are restricted and untested. r²SCAN has no exact exchange, and usually puts barriers too low. Spin–orbit coupling is left out, but for the levels of free O, OH and halogen atoms, which are from separate first-order PBE0 runs in our DFT code.", "CCSD(T)": "On restricted Hartree–Fock orbitals with a frozen core, in def2-TZVPP, plus MP2's change on going to def2-QZVPP. It isn't extrapolated to a complete basis. Transition metals' outer s and p shells, and the d shells of Ga to Br and In to I, are correlated in these valence bases with no counterpoise correction, which overbinds their saddles and complexes (by up to 26 kJ/mol, or 39%, in a few tests in MP2).", "thermal_terms": "Ideal gases at 1 bar, of rigid rotors with unscaled harmonic vibrations, each in one conformer. The entropy of modes under about 100 cm⁻¹ is damped by Grimme's formula. All the methods share these terms."}, "known_errors": ["Against measurements on small molecules, ωB97M-V missed three of our five marks. Its reaction enthalpies are off by 7 kJ/mol on average (8%) in 27 cases with no transition metal, which passed, and by 20 (24%) in 14 with one, which missed. Its 16 rates of abstraction are off threefold on average, which passed. Its 12 other rates are off twentyfold, and their changes between like cases by 106%, which missed. The worst are its only two of transition metals: Ti(NMe2)4 with NH3 is ten million times too slow, for no known reason, and Fe(CO)4 with H2, which changes spin, 20,000 times too fast. Its 20 activation energies are off by 7 kJ/mol (42%), which missed. In that order CCSD(T), which lacks that Ti case, is off by 6%, 16%, elevenfold, eightfold and 21%. Four more cases have no calculated rate. Nearly all the rates are of silanes and germanes, and none is of Mo, W, Ru, Rh or Ir, nor of an exchange between centres, a silylation, an addition to an oxo or a transfer of O.", "In 47 random cases with a rate, most of them small, a separate search from other random starts gave one over ten times higher in 1 (2%), by 300,000 times, and over ten times lower in 2.", "DFT refines only the potential's lowest saddle for a stage, unless that fails. "], "molecules": {"MoCl4": {"spin": "triplet", "other_spins_over_it_kJ_mol": {"singlet, as one determinant that mixes spins (⟨S²⟩ is 1.00 in ωB97M-V), so the pure spin's gap can be twice this": {"ωB97M-V": 33.9, "PW6B95-D3(BJ)": 32.3, "PBE0-D3(BJ)": 35.2, "r²SCAN-D4": 42.2}}, "charges_e": ["Mo +0.61"], "dipole_D": 0.01, "symmetry_number": 12}, "Si2H6": {"spin": "singlet", "reacting_bonds": ["Si–Si 2.33 Å, order 0.95"], "charges_e": ["Si +0.20"], "dipole_D": 0.0, "symmetry_number": 6}, "Mo(SiH3)2Cl4": {"spin": "singlet", "reacting_bonds": ["Mo–Si 2.54 Å, order 0.83"], "charges_e": ["Mo +0.52"], "dipole_D": 0.7, "symmetry_number": 2}}, "the_parted_bond_in_the_product": "Si–Si 2.93 Å, order 0.10", "reaction_enthalpy_at_298_K_kJ_mol": {"ωB97M-V": 108.7, "PW6B95-D3(BJ)": 92.0, "PBE0-D3(BJ)": 104.9, "r²SCAN-D4": 107.6, "CCSD(T)": 91.7, "range": "17.0 kJ/mol, 17% of their mean size", "signs": "agree"}, "of_which_zero_point_kJ_mol": 13.2, "reaction_entropy_at_298_K_J_mol_K": -182.7, "ωB97M-V_reaction_free_energy_at_1_bar_kJ_mol": {"100 °C": 176.7, "200 °C": 194.6, "300 °C": 212.3, "400 °C": 229.7}, "paths": [{"whole_spin": "singlet", "tries": 192, "path": "The lowest found, which DFT didn't confirm whole, so it has no rate. A lower one may exist.", "stages": [{"no_barrier": "On the potential the free reactants can fall together into an intermediate with both the old and the new bonds with no barrier. ωB97X-D3(BJ) single points at 24 places on that approach, from +32 to +4 kJ/mol over those molecules in their lowest spins, show none over 4 kJ/mol, though one between two of them wouldn't show, and that functional and basis tend to bind more than ωB97M-V does."}, {"repeated": "So it was repeated in ωB97X-V, which gave any structure and vibrations here.", "no_saddle_in_DFT": "The potential has one between an intermediate with both the old and the new bonds and the product. DFT converged no saddle from it.", "electronic_energy_of_the_potentials_saddle_over_the_free_reactants_kJ_mol": {"ωB97M-V": 105.0, "PW6B95-D3(BJ)": 87.5, "PBE0-D3(BJ)": 97.7, "r²SCAN-D4": 95.9, "range": "17.5 kJ/mol, 18% of their mean size", "signs": "agree"}}]}, {"whole_spin": "triplet", "tries": 240, "path": "None was found, which doesn't show that the reaction is slow.", "lowest_complexes_found": [{"what": "the reactants' complex", "enthalpy_over_the_free_reactants_at_298_K_kJ_mol": {"ωB97M-V": -14.1, "PW6B95-D3(BJ)": -18.0, "PBE0-D3(BJ)": -17.0, "r²SCAN-D4": -9.2, "range": "8.8 kJ/mol, 60% of their mean size", "signs": "agree"}, "entropy_at_298_K_J_mol_K": -142.0, "parting": ["Si–Si 2.33 Å, order 0.92"], "forming": ["Mo–Si 4.01 Å, order 0.00", "Mo–Si 3.19 Å, order 0.18"], "other_bonds_between_the_two": ["Mo–H 1.99 Å, order 0.24"], "charge_on_the_first_reactants_atoms_e": -0.04, "spin_on_them": 1.97}]}], "run_times": ["search over shapes, conformers and spins, with the learned potential OrbMol-v2, 3 runs (5 to 13 atoms): 16 to 49 s each on 4 vCPUs (AMD EPYC, Intel Xeon).", "ωB97X-D3(BJ) relaxations and vibrations, and single points in four functionals, in PySCF (5 atoms): 1,090 s on 16 vCPUs (AMD EPYC).", "ωB97X-D3(BJ) relaxations and vibrations, and single points in four functionals, in PySCF (8 atoms): 60 s on 4 vCPUs (AMD EPYC).", "ωB97X-D3(BJ) relaxations and vibrations, and single points in four functionals, in PySCF (13 atoms): 1,809 s on 8 vCPUs (AMD EPYC).", "search for a reaction's path, with the learned potential OrbMol-v2, 4 runs (13 atoms): 201 to 388 s each on 16 vCPUs (AMD EPYC, Intel Xeon).", "ωB97X-D3(BJ) single points along a path, in PySCF (13 atoms): 2,368 s on 8 vCPUs (AMD EPYC).", "ωB97X-D3(BJ) saddle search and vibrations, and single points in four functionals, in PySCF (13 atoms): 7,080 s on 8 vCPUs (AMD EPYC).", "ωB97X-V saddle search and vibrations, and single points in four functionals, in PySCF (13 atoms): 1,304 s on 32 vCPUs (AMD EPYC).", "ωB97X-D3(BJ) relaxation of a complex, its vibrations, and single points in four functionals, in PySCF (13 atoms): 2,129 s on 8 vCPUs (AMD EPYC).", "CCSD(T) in a triple-zeta basis, and MP2 in that and a quadruple-zeta one, in PySCF (5 atoms): 1,144 s on 16 vCPUs (Intel Xeon).", "CCSD(T) in a triple-zeta basis, and MP2 in that and a quadruple-zeta one, in PySCF (8 atoms): 59 s on 4 vCPUs (AMD EPYC).", "CCSD(T) in a triple-zeta basis, and MP2 in that and a quadruple-zeta one, in PySCF (13 atoms): 2,536 s on 32 vCPUs (AMD EPYC)."]}